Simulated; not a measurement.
{"formula": "Ti2Mo3Si4", "space_group": "Pnma", "property": "orbital make-up of the electronic states", "method": {"name": "r²SCAN, with Löwdin's projections of the states", "program": "our DFT code", "known_error": "In our tests on 61 crystals, our DFT code and VASP agreed within 0.05 eV on a centre and 1 point on a share nine times in ten, but another choice of orbitals often changes a share by 10 to 60% of itself, and typically moves a centre by 0.1 eV, or by 0.3 for an early metal's d and 0.7 for a metal's p."}, "notes": ["Our DFT code projects the states on free atoms' orbitals, made orthogonal by Löwdin's method, and our own script averages over energy, so counts and shares are approximate.", "A shell's centre is the mean energy of the middle 80% of its filled states, over all its element's atoms, and its marks are the means around their 10% and 90% points. Its count includes its share of the bonds, so a formally empty shell has one too.", "Energies are from the Fermi level, and states are counted down to −17 eV. A shell may have gaps between its marks, so its centre is a mean and needn't be a level. Weight in a distant band can pull a mark far out, and the centre too.", "Densities of states are of both spins, and are converged to about 5%, except beside narrow peaks and in dips. Those at the Fermi level are averaged over about 0.1 eV, so beside a steep edge they take in its tail.", "The rest of the states lies in shells that aren't named, such as most elements' outer s, or in no orbital, as between the atoms. Most metals' empty p shells aren't projected on, so their neighbours' counts and shares take in part of that weight."], "caution": "The crystal's structure or ground state is in some doubt; see the notes after the results.", "structure": {"cell": {"a": 6.398, "b": 12.401, "c": 6.629}, "sites": [["Ti", "8d", 0.0078, 0.0896, 0.1718], ["Mo", "4c", 0.1641, 0.25, 0.4883], ["Mo", "8d", 0.1716, 0.6235, 0.3357], ["Si", "4c", 0.0297, 0.25, 0.8882], ["Si", "4c", 0.2998, 0.25, 0.1466], ["Si", "8d", 0.1707, 0.0423, 0.5368]], "relaxed_in": "r²SCAN", "starting_structure": "a guess, made by putting other elements into another crystal's structure, and relaxing or resizing it with learned potentials"}, "values": {"filled_shells": {"Ti 3d": {"electrons_per_atom": 2.9, "centre_eV": -2.29, "lower_mark_eV": -5.5, "upper_mark_eV": -0.4}, "Mo 4d": {"electrons_per_atom": 5.6, "centre_eV": -3.07, "lower_mark_eV": -6.5, "upper_mark_eV": -0.8}, "Si 3p": {"electrons_per_atom": 2.8, "centre_eV": -4.17, "lower_mark_eV": -7.3, "upper_mark_eV": -2.1}}, "states_at_the_fermi_level_per_eV_per_atom": 0.59, "mean_states_per_eV_per_atom_in_ranges_from_the_fermi_level": {"−1.5 to 0 eV": 0.41, "−0.3 to 0 eV": 0.49, "0 to 0.3 eV": 0.7, "0 to 1.5 eV": 0.9}, "shares_at_the_fermi_level_percent": {"Mo 4d": 47, "Ti 3d": 40, "Si 3p": 8, "the rest": 5}, "states_at_the_fermi_level_per_eV_per_atom_of_its_element": {"Ti 3d": 1.06, "Mo 4d": 0.82, "Si 3p": 0.1}}, "ground_state": {"method": "r²SCAN", "program": "our DFT code", "energy_above_hull_meV_per_atom": 11, "magnetic_order": "none"}, "notes_on_the_results": {"notes": ["Within 1.5 eV of the Fermi level the density of states, per eV and atom and averaged over about 0.1 eV, is highest (1.17) at +0.85 eV. Within 1.5 eV of the Fermi level it is lowest (0.29) at −1.15 eV.", "The remaining notes are on the crystal's structure and ground state.", "Learned potentials relaxed some other structures of this formula and put them higher, and DFT didn't calculate them, so one may still be lower."]}, "run_times": {"this_property": ["Our DFT code, r²SCAN single point with density of states (36 atoms, 108 k-points, 660-point k-mesh for the density of states): 3.9 min on 16 vCPUs (Intel Xeon)."]}}